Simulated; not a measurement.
{"property": "energy of slip along a plane", "host": "ZnTe", "host_structure": "zinc-blende", "slip": "slip by 1/2[1 -1 0] on (1 1 1), in the shuffle set", "condition": "10×10²⁰ free electrons per cm³", "series": ["The slip by 1/2[1 -1 0] on (1 1 1), in the shuffle set in zinc-blende ZnTe, by free carriers"], "definition": "It's the generalised stacking-fault energy: the excess over the perfect crystal, for each unit of area, as the crystal above a plane slips on that below. Its highest value is the unstable fault energy, and isn't a dislocation's Peierls barrier. On the straight path the atoms and the cell relax only along the normal. Its second half mirrors its first. On the free path they also relax sideways, at right angles to the vector. No atom relaxes along the vector, and the plane keeps its smallest cell, so a lower route may exist. The carriers have a uniform background of opposite charge in place of dopants, in the neutral crystal's lattice. The smearing weakens their binding, and a deep level can draw only on the carriers of this short cell.", "method": "r²SCAN, with plane waves and PAW, in a leaning periodic cell of 12 atoms with no vacuum, and one slip plane in its 21 Å. The learned potential PET-MAD mapped 165 shifts, up to 1.5 Å to either side of the straight path, in the unstrained neutral crystal. Its lowest route gave the free path's starts. The plane waves faded out smoothly about a cutoff of 360 eV, with Gaussian smearing of 0.1 eV, and energies are taken to zero width. It was relaxed on 9×9×1 (generalised) k-points, and its energy is on 19×19×2 (generalised). The DFT code's search for lower electronic states ran on each final structure, and included magnetic ones. HSE06, PBEsol and LDA repeated the highest points as single points on r²SCAN's structures, at 300, 300 and 300 eV. The structures were scaled by 0.992 for PBEsol and 0.981 for LDA, which brings the pure host to that functional's own volume. HSE06 took the coarser mesh, and its energies add r²SCAN's change from that to the finer one. There is no spin–orbit coupling, and no vibration or temperature. Neighbours are listed out to 3.23 Å, or to 1.22 times the nearest one's distance if that is more.", "known_errors": "The energy of slip hasn't been checked against measurements. Cells half as long again moved six curves' tops by 0.3% on average. A search on a wider grid, with about four times the points, found no lower unbroken path for any of 20 curves drawn at random. The effect of strain or of carriers hasn't been checked against measurements.", "geometry_r2SCAN": {"vector_in_the_printed_cells_ang": [2.162, -3.744, 0.0], "its_length_ang": 4.324, "gap_between_the_atomic_planes_ang": 2.648}, "straight_path": {"highest_energy_mJ_per_m2": {"r2SCAN": 531, "HSE06": 494, "PBEsol": 495, "LDA": 520}, "agreement": "The methods agree on the sign. They span 37, or 7% of their mean size.", "its_share_of_the_vector": 0.5, "steepest_slope_r2SCAN_GPa": 3.95, "curve_r2SCAN": {"share_of_the_vector": [0.062, 0.125, 0.188, 0.25, 0.312, 0.375, 0.438, 0.5], "energy_mJ_per_m2": [15.0, 58.6, 126, 211, 312, 416, 499, 531], "restoring_stress_GPa": [1.1, 2.08, 2.85, 3.51, 3.92, 3.64, 2.24, 0.0], "expansion_along_the_normal_ang": [-0.01, -0.01, -0.02, -0.01, 0.0, 0.03, 0.05, 0.06], "shortest_distance_across_the_plane_ang": ["Zn–Te 2.66", "Zn–Te 2.67", "Zn–Te 2.71", "Zn–Te 2.77", "Zn–Te 2.86", "Zn–Te 3.00", "Zn–Te 3.17", "Zn–Te 3.35"]}, "at_the_highest_point_r2SCAN": {"on_the_coarser_mesh_mJ_per_m2": 509, "nearest_inequivalent_atoms": [{"element": "Zn", "height_ang": -4.88, "neighbours_ang": "1 Te at 2.617, 3 Te at 2.657", "bader_charge_e": 0.57}, {"element": "Te", "height_ang": -2.26, "neighbours_ang": "1 Zn at 2.617, 3 Zn at 2.683", "bader_charge_e": -0.6}, {"element": "Zn", "height_ang": -1.28, "neighbours_ang": "3 Te at 2.683", "bader_charge_e": 0.57}, {"element": "Te", "height_ang": 1.28, "neighbours_ang": "3 Zn at 2.660", "bader_charge_e": -0.7}, {"element": "Zn", "height_ang": 2.2, "neighbours_ang": "3 Te at 2.660, 1 Te at 2.694", "bader_charge_e": 0.57}, {"element": "Te", "height_ang": 4.89, "neighbours_ang": "3 Zn at 2.638, 1 Zn at 2.694", "bader_charge_e": -0.62}], "cell_ang": [[4.323, 0.0, 0.0], [2.162, 3.744, 0.0], [-1.081, 1.872, 21.242]], "atoms_ang": ["Te 2.162 3.744 1.290", "Zn 2.162 1.248 2.184", "Te 2.162 1.248 4.812", "Zn 4.323 2.496 5.724", "Te 4.323 2.496 8.341", "Zn 2.162 3.744 9.324", "Te 3.243 1.872 11.877", "Zn 1.081 3.120 12.797", "Te 1.081 3.120 15.492", "Zn 3.243 4.368 16.345", "Te 3.243 4.368 19.012", "Zn 3.243 1.872 19.886"]}}, "free_path": {"highest_energy_mJ_per_m2": {"r2SCAN": 404, "HSE06": 374, "PBEsol": 356, "LDA": 368}, "agreement": "The methods agree on the sign. They span 48, or 13% of their mean size.", "its_share_of_the_vector": 0.5, "curve_r2SCAN": {"share_of_the_vector": [0.062, 0.125, 0.188, 0.25, 0.312, 0.375, 0.438, 0.5, 0.562, 0.625, 0.688, 0.75, 0.812, 0.875, 0.938], "energy_mJ_per_m2": [14.9, 56.8, 116, 185, 262, 336, 387, 404, 387, 336, 262, 185, 116, 56.8, 14.9], "restoring_stress_GPa": [1.08, 1.94, 2.42, 2.75, 2.88, 2.42, 1.3, 0.0, -1.3, -2.42, -2.88, -2.75, -2.42, -1.94, -1.08], "expansion_along_the_normal_ang": [-0.01, -0.02, -0.03, -0.04, -0.08, -0.11, -0.16, -0.17, -0.16, -0.11, -0.08, -0.04, -0.03, -0.02, -0.01], "move_to_the_side_ang": [-0.04, -0.15, -0.29, -0.44, -0.58, -0.74, -0.89, -0.97, -0.89, -0.74, -0.58, -0.44, -0.29, -0.15, -0.04], "shortest_distance_across_the_plane_ang": ["Zn–Te 2.65", "Zn–Te 2.67", "Zn–Te 2.71", "Zn–Te 2.76", "Zn–Te 2.84", "Zn–Te 2.95", "Zn–Te 3.11", "Zn–Te 3.29", "Zn–Te 3.11", "Zn–Te 2.95", "Zn–Te 2.84", "Zn–Te 2.76", "Zn–Te 2.71", "Zn–Te 2.67", "Zn–Te 2.65"]}, "at_the_highest_point_r2SCAN": {"on_the_coarser_mesh_mJ_per_m2": 388, "nearest_inequivalent_atoms": [{"element": "Zn", "height_ang": -4.74, "neighbours_ang": "1 Te at 2.609, 2 Te at 2.656, 1 Te at 2.662", "bader_charge_e": 0.58}, {"element": "Te", "height_ang": -2.13, "neighbours_ang": "1 Zn at 2.609, 1 Zn at 2.650, 2 Zn at 2.690", "bader_charge_e": -0.6}, {"element": "Zn", "height_ang": -1.16, "neighbours_ang": "1 Te at 2.650, 2 Te at 2.690", "bader_charge_e": 0.58}, {"element": "Te", "height_ang": 1.16, "neighbours_ang": "1 Zn at 2.651, 2 Zn at 2.678", "bader_charge_e": -0.7}, {"element": "Zn", "height_ang": 2.11, "neighbours_ang": "1 Te at 2.651, 2 Te at 2.678, 1 Te at 2.693", "bader_charge_e": 0.56}, {"element": "Te", "height_ang": 4.8, "neighbours_ang": "3 Zn at 2.638, 1 Zn at 2.693", "bader_charge_e": -0.63}], "cell_ang": [[4.323, 0.0, 0.0], [2.162, 3.744, 0.0], [-1.919, 1.388, 21.01]], "atoms_ang": ["Te 2.327 3.840 1.406", "Zn 2.327 1.344 2.302", "Te 2.330 1.345 4.927", "Zn 4.495 2.595 5.841", "Te 4.431 2.558 8.448", "Zn 2.244 3.792 9.414", "Te 2.577 1.488 11.741", "Zn 0.398 2.726 12.686", "Te 0.411 2.733 15.379", "Zn 2.572 3.981 16.231", "Te 2.571 3.980 18.898", "Zn 2.571 1.484 19.772"]}}, "perfect_crystal_r2SCAN": {"space_group": "F-43m (216)", "unstrained_cell_to_which_the_indices_refer": {"a_ang": 6.114, "b_ang": 6.114, "c_ang": 6.114, "alpha": 90.0, "beta": 90.0, "gamma": 90.0}, "bulk_modulus_at_fixed_shape_and_sites_GPa": 50, "unstrained_gap_eV": 1.8, "atoms": [{"element": "Te", "neighbours_ang": "4 Zn at 2.648", "bader_charge_e": -0.62}, {"element": "Zn", "neighbours_ang": "4 Te at 2.648", "bader_charge_e": 0.57}]}, "run_times": ["r²SCAN relaxation of the perfect crystal, in the DFT code (2 atoms): 9 s on 8 vCPUs (AMD EPYC).", "a search of paths of slip on the learned potential PET-MAD (8 atoms): 22 s on 16 vCPUs (AMD EPYC).", "r²SCAN single points of the perfect crystal, in the DFT code (12 atoms): 88 s on 8 vCPUs (Intel Xeon).", "r²SCAN relaxations and single points along a slip, in the DFT code, 3 runs (12 atoms): 228 to 1,763 s each on 16 vCPUs (AMD EPYC, AMD EPYC 9755, Intel Xeon).", "HSE06 single points on r²SCAN's structures, in the DFT code (12 atoms): 396 s on 16 vCPUs (AMD EPYC 9755).", "PBEsol search for the perfect crystal's volume, in the DFT code (2 atoms): 5 s on 8 vCPUs (AMD EPYC).", "PBEsol single points on r²SCAN's structures, in the DFT code (12 atoms): 117 s on 16 vCPUs (AMD EPYC).", "LDA search for the perfect crystal's volume, in the DFT code (2 atoms): 3 s on 8 vCPUs (AMD EPYC).", "LDA single points on r²SCAN's structures, in the DFT code (12 atoms): 88 s on 16 vCPUs (AMD EPYC)."]}